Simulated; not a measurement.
{"material": "amorphous Mg₅₀Si₅₀ oxynitride with 12% N", "family": "silicate, aluminate and oxynitride glasses", "design": {"Al": 0, "Mg": 50, "Sr": 0, "La": 0, "Y": 0, "Sc": 0, "Ta": 0, "Ti": 0, "nitrogen": 12}, "nominal_atomic_percent": {"Mg": 20.7, "Si": 20.7, "O": 51.56, "N": 7.03}, "method": "One small cell of this glass, which a learned potential quenched from the melt. r²SCAN in the DFT code relaxed the atoms without spin, in a cell whose volume the potential had set, and HSE06 was run on the result. A gap lies between a cell's highest filled and lowest empty levels at Γ, so tail and defect states count. The formation energy is from the elements' crystals and O₂ and N₂ molecules, with no correction. The quench is many orders of magnitude faster than any real melt's, and the glass has no hydrogen or pores, so a deposited film may be denser or lighter. This composition may crystallise, unmix or lose nitrogen when it is really melted.", "check_against_measurements": "None of these values has been checked against measurements.", "atoms_in_the_cell": {"Mg": 17, "N": 6, "O": 42, "Si": 17}, "shows_crystalline_order": false, "formation_energy_ev_per_atom": -2.681, "r2scan_gap_ev": 3.452, "hse06_gap_ev": 4.367, "relaxation": {"converged": true, "steps": 6, "energy_change_ev": -0.058, "largest_force_left_ev_per_angstrom": 0.046}, "structure_from_the_learned_potential": {"cubic_cell_side_angstrom": 10.02, "positions_angstrom": {"Mg": [[6.307, 9.319, 1.489], [0.628, 4.87, 7.57], [5.682, 8.426, 8.082], [1.678, 0.185, 5.149], [0.764, 7.256, 5.739], [6.828, 5.682, 9.206], [3.168, 9.218, 0.391], [9.091, 4.492, 4.533], [3.22, 8.269, 3.355], [7.916, 2.863, 6.741], [2.336, 7.538, 8.061], [8.6, 9.706, 3.155], [9.138, 8.18, 0.1], [2.082, 3.081, 3.222], [3.793, 3.076, 5.819], [1.726, 2.595, 9.8], [3.935, 4.337, 8.891]], "N": [[0.512, 6.125, 1.475], [2.69, 7.254, 0.026], [5.91, 9.26, 6.234], [7.704, 0.96, 7.44], [2.121, 0.49, 8.953], [3.207, 6.067, 2.411]], "O": [[4.684, 8.126, 1.494], [9.595, 9.648, 8.753], [7.548, 3.922, 8.537], [5.773, 5.808, 2.974], [9.748, 9.553, 1.45], [8.516, 8.523, 6.164], [2.009, 2.196, 4.959], [6.854, 0.981, 2.617], [3.518, 9.558, 4.824], [1.404, 7.342, 3.903], [9.283, 6.037, 6.182], [7.319, 9.254, 9.741], [2.138, 6.093, 6.614], [8.375, 5.719, 3.038], [2.08, 3.377, 7.205], [1.357, 1.916, 1.725], [2.198, 4.621, 9.84], [7.477, 3.089, 4.611], [7.105, 6.927, 7.737], [8.055, 6.545, 0.499], [9.742, 3.447, 6.072], [4.986, 5.699, 0.059], [5.332, 1.545, 4.829], [0.048, 3.324, 8.925], [2.389, 9.56, 2.105], [8.245, 1.72, 9.964], [3.888, 3.908, 3.932], [8.615, 4.052, 1.026], [7.842, 0.551, 4.813], [3.962, 1.164, 6.875], [0.52, 6.508, 8.816], [1.363, 8.796, 6.891], [3.86, 2.443, 9.256], [0.97, 4.683, 3.639], [4.624, 9.813, 9.125], [4.134, 6.403, 4.889], [0.412, 0.304, 3.717], [7.058, 6.567, 5.072], [4.192, 7.283, 7.463], [0.6, 1.099, 6.737], [7.306, 8.149, 2.869], [4.437, 4.664, 6.942]], "Si": [[8.112, 0.444, 8.968], [6.829, 1.684, 4.082], [3.717, 1.014, 8.533], [8.904, 5.588, 1.464], [1.484, 6.052, 2.909], [3.794, 6.084, 6.465], [1.078, 2.59, 6.248], [4.301, 5.413, 3.582], [7.067, 6.677, 3.465], [0.975, 0.348, 2.169], [7.946, 6.979, 6.377], [4.718, 0.226, 5.674], [0.921, 10.019, 7.905], [7.474, 9.834, 6.237], [8.616, 3.262, 9.598], [4.023, 6.705, 0.937], [1.476, 6.064, 0.045]]}}, "structure_relaxed_by_dft": {"cubic_cell_side_angstrom": 10.02, "positions_angstrom": {"Mg": [[6.316, 9.329, 1.499], [0.628, 4.849, 7.603], [5.644, 8.413, 8.027], [1.678, 0.188, 5.143], [0.777, 7.221, 5.74], [6.843, 5.695, 9.239], [3.165, 9.221, 0.373], [9.097, 4.466, 4.52], [3.221, 8.275, 3.328], [7.909, 2.868, 6.769], [2.328, 7.52, 8.058], [8.598, 9.731, 3.153], [9.142, 8.198, 0.109], [2.096, 3.083, 3.209], [3.763, 3.065, 5.828], [1.73, 2.587, 9.783], [3.953, 4.327, 8.917]], "N": [[0.528, 6.133, 1.483], [2.703, 7.253, 0.016], [5.912, 9.256, 6.192], [7.677, 0.966, 7.454], [2.113, 0.496, 8.937], [3.213, 6.068, 2.412]], "O": [[4.695, 8.136, 1.5], [9.583, 9.639, 8.73], [7.561, 3.943, 8.565], [5.774, 5.811, 2.986], [9.763, 9.56, 1.448], [8.508, 8.528, 6.17], [1.993, 2.211, 4.954], [6.882, 0.983, 2.614], [3.508, 9.56, 4.805], [1.413, 7.342, 3.908], [9.266, 6.043, 6.186], [7.331, 9.27, 9.77], [2.129, 6.06, 6.631], [8.385, 5.731, 3.053], [2.07, 3.353, 7.218], [1.361, 1.915, 1.725], [2.203, 4.618, 9.833], [7.463, 3.111, 4.589], [7.101, 6.93, 7.751], [8.068, 6.564, 0.517], [9.736, 3.448, 6.088], [5.001, 5.719, 0.06], [5.339, 1.544, 4.799], [0.043, 3.315, 8.935], [2.395, 9.563, 2.09], [8.248, 1.724, 9.979], [3.89, 3.9, 3.927], [8.625, 4.069, 1.035], [7.857, 0.589, 4.825], [3.956, 1.16, 6.847], [0.516, 6.501, 8.828], [1.359, 8.783, 6.88], [3.858, 2.425, 9.246], [0.99, 4.684, 3.656], [4.616, 9.805, 9.093], [4.115, 6.384, 4.897], [0.42, 0.292, 3.704], [7.035, 6.571, 5.089], [4.178, 7.257, 7.458], [0.594, 1.084, 6.706], [7.296, 8.162, 2.896], [4.421, 4.637, 6.946]], "Si": [[8.105, 0.456, 8.977], [6.839, 1.695, 4.071], [3.71, 1.005, 8.506], [8.918, 5.602, 1.476], [1.491, 6.053, 2.917], [3.784, 6.054, 6.471], [1.071, 2.586, 6.252], [4.3, 5.411, 3.586], [7.063, 6.683, 3.48], [0.986, 0.348, 2.163], [7.939, 6.99, 6.383], [4.718, 0.225, 5.642], [0.916, 10.016, 7.891], [7.472, 9.849, 6.228], [8.619, 3.262, 9.62], [4.033, 6.716, 0.941], [1.486, 6.063, 0.046]]}}, "run_times": ["a learned potential's quench at 7 K/ps in LAMMPS, 4 melts to a run, 4 runs (401 atoms): 3,483 to 4,405 s each on 4 vCPUs (AMD EPYC, Intel Xeon).", "a learned potential's quench of 6 small cells in LAMMPS (82 atoms): 287 s on 4 vCPUs (AMD EPYC).", "r²SCAN relaxation, 6 runs (82 atoms): 17 to 128 s each on 16 vCPUs (AMD EPYC, Intel Xeon).", "r²SCAN single point, 6 runs (82 atoms): 5 to 15 s each on 16 vCPUs (AMD EPYC, Intel Xeon).", "HSE06 single point, 6 runs (82 atoms): 13 to 41 s each on 16 vCPUs (AMD EPYC, Intel Xeon)."]}